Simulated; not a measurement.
{"reaction": "Ni(CH2CHCH2)2 + GeH4 → NiH(CH2CHCH2) + GeH3CH2CHCH2", "what": "Exchange of ligands in the gas: CH2CHCH2 on Ni changes places with H on the Ge of GeH4.", "abbreviations": {"CH2CHCH2": "allyl"}, "about": "One reaction of two uncharged molecules in the gas. The first is a precursor for atomic layer or chemical vapour deposition, a fragment of one or the product of its earlier exchanges, and the other a co-reactant, etchant, by-product or radical that it may meet. Such reactions run where doses overlap, and are only analogues of those on a surface. The reaction was listed by rule, so the same pair may react faster in another way, and its molecules may never have been made. Each is taken as a monomer, though some, such as BH3 and many of Al's, dimerise. Formulas show which atoms are joined, and no multiple bonds.", "method": {"program": "PySCF 2.15.1, in Gaussian basis sets with density fitting. Elements beyond Kr have scalar-relativistic core potentials, and lighter ones no relativity.", "search": "The learned potential OrbMol-v2 searched each molecule's shapes, conformers and spins. It sought the path from random guesses with the bonds half made, and by drawing the free molecules together, and followed each saddle down on both sides. Isomers of one complex are taken to interconvert freely.", "structures": "The lowest few forms of each molecule and the lowest path's saddles were relaxed in ωB97X-D3(BJ), in def2-TZVP with def2-SVP on C and H. So were that path's intermediates, and the reactants' complex and the deepest one where the potential binds them by over 34 kJ/mol, in one whole spin. That functional also gave the harmonic vibrations (by finite differences), the dipoles, the Mayer bond orders and the Hirshfeld charges, whose free atoms are spherical, spin-restricted Hartree–Fock ones.", "energies": "Single points on those structures in def2-TZVPD, with no counterpoise correction. ωB97M-V is the main method, and each molecule has the spin that is lowest in it. Open shells are unrestricted, and so is a singlet saddle, pair's complex or molecule with a partly filled d shell, where ωB97X-D3(BJ) finds that lower. Those states were tested for stability only in that functional, from which the others start. The d⁰ molecules of Cr, Ru and Os were tested too, unless a doubt says otherwise, but are taken as open shells only where all four functionals prefer that by 8 kJ/mol or more, since exact exchange favours it. Other singlet molecules are restricted and untested. r²SCAN has no exact exchange, and usually puts barriers too low. Spin–orbit coupling is left out, but for the levels of free O, OH and halogen atoms, which are from separate first-order PBE0 runs in our DFT code.", "CCSD(T)": "On restricted Hartree–Fock orbitals with a frozen core, in def2-TZVPP, plus MP2's change on going to def2-QZVPP. It isn't extrapolated to a complete basis. Transition metals' outer s and p shells, and the d shells of Ga to Br and In to I, are correlated in these valence bases with no counterpoise correction, which overbinds their saddles and complexes (by up to 26 kJ/mol, or 39%, in a few tests in MP2).", "thermal_terms": "Ideal gases at 1 bar, of rigid rotors with unscaled harmonic vibrations, each in one conformer. The entropy of modes under about 100 cm⁻¹ is damped by Grimme's formula. All the methods share these terms.", "rates": "Transition-state theory from the free reactants over each saddle, with Eckart's tunnelling. That is in series with their meeting, as hard spheres 5 Å across, and with the products' parting, by detailed balance with such a meeting (or for a single product, with its falling apart at kT/h). They're forward rates, in the limit of high pressure, with any complex in a steady state. An error of 10 kJ/mol changes one eightfold at 300 °C. The shared entropies' error can be tenfold too, and isn't in the spread."}, "known_errors": ["Against measurements on small molecules, ωB97M-V missed three of our five marks. Its reaction enthalpies are off by 7 kJ/mol on average (8%) in 27 cases with no transition metal, which passed, and by 20 (24%) in 14 with one, which missed. Its 16 rates of abstraction are off threefold on average, which passed. Its 12 other rates are off twentyfold, and their changes between like cases by 106%, which missed. The worst are its only two of transition metals: Ti(NMe2)4 with NH3 is ten million times too slow, for no known reason, and Fe(CO)4 with H2, which changes spin, 20,000 times too fast. Its 20 activation energies are off by 7 kJ/mol (42%), which missed. In that order CCSD(T), which lacks that Ti case, is off by 6%, 16%, elevenfold, eightfold and 21%. Four more cases have no calculated rate. Nearly all the rates are of silanes and germanes, and none is of Mo, W, Ru, Rh or Ir, nor of an exchange between centres, a silylation, an addition to an oxo or a transfer of O.", "In 47 random cases with a rate, most of them small, a separate search from other random starts gave one over ten times higher in 1 (2%), by 300,000 times, and over ten times lower in 2.", "DFT refines only the potential's lowest saddle for a stage, unless that fails. "], "molecules": {"Ni(CH2CHCH2)2": {"spin": "singlet", "reacting_bonds": ["Ni–C 1.97 Å, order 0.49; summed over that group's 3 donor atoms, 1.75"], "charges_e": ["Ni +0.10"], "dipole_D": 0.0, "symmetry_number": 2}, "GeH4": {"spin": "singlet", "reacting_bonds": ["Ge–H 1.53 Å, order 0.96"], "charges_e": ["Ge +0.24"], "dipole_D": 0.0, "symmetry_number": 12}, "NiH(CH2CHCH2)": {"spin": "singlet", "other_spins_over_it_kJ_mol": {"triplet": {"ωB97M-V": 28.4, "PW6B95-D3(BJ)": 27.1, "PBE0-D3(BJ)": 21.4, "r²SCAN-D4": 45.0}}, "reacting_bonds": ["Ni–H 1.49 Å, order 0.83"], "charges_e": ["Ni +0.13"], "dipole_D": 2.23, "symmetry_number": 1}, "GeH3CH2CHCH2": {"spin": "singlet", "reacting_bonds": ["Ge–C 1.96 Å, order 0.98"], "charges_e": ["Ge +0.28"], "dipole_D": 0.48, "symmetry_number": 1}}, "reaction_enthalpy_at_298_K_kJ_mol": {"ωB97M-V": 145.3, "PW6B95-D3(BJ)": 154.2, "PBE0-D3(BJ)": 153.6, "r²SCAN-D4": 174.2, "CCSD(T)": 166.2, "range": "28.9 kJ/mol, 18% of their mean size", "signs": "agree"}, "of_which_zero_point_kJ_mol": -0.8, "reaction_entropy_at_298_K_J_mol_K": 64.5, "ωB97M-V_reaction_free_energy_at_1_bar_kJ_mol": {"100 °C": 121.4, "200 °C": 115.1, "300 °C": 108.9, "400 °C": 102.7}, "paths": [{"whole_spin": "singlet", "tries": 72, "path": "The lowest found. A lower one may exist.", "stages": [{"saddle_between": "the reactants' complex and the products' complex, by descents on the potential, whose saddle is like this one", "imaginary_mode_cm-1": "165i", "enthalpy_over_the_free_reactants_at_298_K_kJ_mol": {"ωB97M-V": 77.9, "PW6B95-D3(BJ)": 82.9, "PBE0-D3(BJ)": 73.4, "r²SCAN-D4": 62.8, "range": "20.1 kJ/mol, 27% of their mean size", "signs": "agree"}, "of_which_zero_point_kJ_mol": 8.6, "entropy_at_298_K_J_mol_K": -147.8, "parting": ["Ni–C 2.04 Å, order 0.39; summed over that group's 3 donor atoms, 1.12", "Ge–H 2.35 Å, order 0.12"], "forming": ["Ni–H 1.47 Å, order 0.71", "Ge–C 2.19 Å, order 0.67"], "other_bonds_between_the_two": ["Ni–Ge 2.44 Å, order 0.39", "C–H 2.27 Å, order 0.12"], "charge_on_the_first_reactants_atoms_e": 0.05, "structure_Å": "Ni 0.00 0.00 0.00; C 0.03 2.16 -0.42; H 0.63 2.65 -1.20; H -0.79 2.81 -0.11; C 0.86 1.71 0.72; H 0.50 1.94 1.73; C 1.99 0.95 0.58; H 2.50 0.85 -0.39; H 2.53 0.60 1.46; C -0.46 -1.91 0.07; H -0.68 -2.47 -0.84; H 0.31 -2.35 0.71; C -1.50 -1.13 0.66; H -2.44 -1.01 0.13; C -1.17 -0.26 1.70; H -1.90 0.48 2.05; H -0.38 -0.53 2.42; Ge -0.93 1.01 -2.01; H 0.06 1.07 -3.19; H 0.72 -0.44 -1.20; H -1.94 2.17 -2.23; H -1.81 -0.25 -2.18"}], "lowest_complexes_found": [{"what": "the products' complex", "enthalpy_over_the_free_reactants_at_298_K_kJ_mol": {"ωB97M-V": 5.2, "PW6B95-D3(BJ)": 16.5, "PBE0-D3(BJ)": 1.2, "r²SCAN-D4": 2.2, "range": "15.3 kJ/mol, of values near zero", "signs": "too near zero to tell"}, "entropy_at_298_K_J_mol_K": -134.6, "parting": ["Ni–C 2.00 Å, order 0.56; summed over that group's 3 donor atoms, 1.13", "Ge–H 2.79 Å, order 0.03"], "forming": ["Ni–H 1.46 Å, order 0.70", "Ge–C 1.96 Å, order 0.99"], "other_bonds_between_the_two": ["C–H 2.24 Å, order 0.15"], "charge_on_the_first_reactants_atoms_e": 0.0}]}], "rates": {"°C": [100, 200, 300, 400], "log10_rate_constant_cm3_per_molecule_and_s": {"ωB97M-V": [-26.5, -22.7, -21.0, -19.8], "PW6B95-D3(BJ)": [-27.8, -23.5, -21.5, -20.2], "PBE0-D3(BJ)": [-27.7, -23.1, -20.7, -19.5], "r²SCAN-D4": [-30.6, -25.4, -22.0, -19.7], "range": [4.1, 2.7, 1.3, 0.7]}, "ωB97M-V_log10_chance_per_collision": [-17.0, -13.3, -11.6, -10.4], "ωB97M-V_limited_at_300_°C_by": "a saddle", "ωB97M-V_tunnelling_factor_at_the_highest_saddle": [1.0, 1.0, 1.0, 1.0]}, "doubts": ["Some of these results are doubtful; see the notes after them."], "notes_on_the_results": {"doubts": ["CCSD(T) is unsure for Ni(CH2CHCH2)2, whose T1 diagnostic is 0.046.", "CCSD(T) is unsure for NiH(CH2CHCH2), whose T1 diagnostic is 0.063."]}, "run_times": ["search over shapes, conformers and spins, with the learned potential OrbMol-v2, 4 runs (5 to 17 atoms): 10 to 75 s each on 4 vCPUs (AMD EPYC, Intel Xeon).", "ωB97X-D3(BJ) relaxations and vibrations, and single points in four functionals, in PySCF, 2 runs (10 to 17 atoms): 413 to 743 s each on 8 vCPUs (AMD EPYC, Intel Xeon).", "ωB97X-D3(BJ) relaxations and vibrations, and single points in four functionals, in PySCF, 2 runs (5 to 12 atoms): 24 to 254 s each on 4 vCPUs (AMD EPYC).", "search for a reaction's path, with the learned potential OrbMol-v2 (22 atoms): 748 s on 16 vCPUs (Intel Xeon).", "ωB97X-D3(BJ) saddle search and vibrations, and single points in four functionals, in PySCF (22 atoms): 2,810 s on 8 vCPUs (AMD EPYC).", "ωB97X-D3(BJ) relaxation of a complex, its vibrations, and single points in four functionals, in PySCF (22 atoms): 1,633 s on 8 vCPUs (Intel Xeon).", "CCSD(T) in a triple-zeta basis, and MP2 in that and a quadruple-zeta one, in PySCF (17 atoms): 2,393 s on 32 vCPUs (AMD EPYC).", "CCSD(T) in a triple-zeta basis, and MP2 in that and a quadruple-zeta one, in PySCF (5 atoms): 44 s on 4 vCPUs (AMD EPYC).", "CCSD(T) in a triple-zeta basis, and MP2 in that and a quadruple-zeta one, in PySCF, 2 runs (10 to 12 atoms): 546 to 552 s each on 8 vCPUs (AMD EPYC, Intel Xeon)."]}